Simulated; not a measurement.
{"reaction": "RhCp(CO) + PH3 → RhH(PH2)Cp(CO)", "what": "Oxidative addition in the gas: the metal inserts into the P–H bond of PH3.", "abbreviations": {"Cp": "cyclopentadienyl, C5H5"}, "about": "One reaction of two uncharged molecules in the gas. The first is a precursor for atomic layer or chemical vapour deposition, a fragment of one or the product of its earlier exchanges, and the other a co-reactant, etchant, by-product or radical that it may meet. Such reactions run where doses overlap, and are only analogues of those on a surface. The reaction was listed by rule, so the same pair may react faster in another way, and its molecules may never have been made. Each is taken as a monomer, though some, such as BH3 and many of Al's, dimerise. Formulas show which atoms are joined, and no multiple bonds.", "method": {"program": "PySCF 2.15.1, in Gaussian basis sets with density fitting. Elements beyond Kr have scalar-relativistic core potentials, and lighter ones no relativity.", "search": "The learned potential OrbMol-v2 searched each molecule's shapes, conformers and spins. It sought the path from random guesses with the bonds half made, and by drawing the free molecules together, and followed each saddle down on both sides. Isomers of one complex are taken to interconvert freely.", "structures": "The lowest few forms of each molecule and the lowest path's saddles were relaxed in ωB97X-D3(BJ), in def2-TZVP with def2-SVP on C and H. So were that path's intermediates, and the reactants' complex and the deepest one where the potential binds them by over 34 kJ/mol, in one whole spin. That functional also gave the harmonic vibrations (by finite differences), the dipoles, the Mayer bond orders and the Hirshfeld charges, whose free atoms are spherical, spin-restricted Hartree–Fock ones.", "energies": "Single points on those structures in def2-TZVPD, with no counterpoise correction. ωB97M-V is the main method, and each molecule has the spin that is lowest in it. Open shells are unrestricted, and so is a singlet saddle, pair's complex or molecule with a partly filled d shell, where ωB97X-D3(BJ) finds that lower. Those states were tested for stability only in that functional, from which the others start. The d⁰ molecules of Cr, Ru and Os were tested too, unless a doubt says otherwise, but are taken as open shells only where all four functionals prefer that by 8 kJ/mol or more, since exact exchange favours it. Other singlet molecules are restricted and untested. r²SCAN has no exact exchange, and usually puts barriers too low. Spin–orbit coupling is left out, but for the levels of free O, OH and halogen atoms, which are from separate first-order PBE0 runs in our DFT code.", "CCSD(T)": "On restricted Hartree–Fock orbitals with a frozen core, in def2-TZVPP, plus MP2's change on going to def2-QZVPP. It isn't extrapolated to a complete basis. Transition metals' outer s and p shells, and the d shells of Ga to Br and In to I, are correlated in these valence bases with no counterpoise correction, which overbinds their saddles and complexes (by up to 26 kJ/mol, or 39%, in a few tests in MP2).", "thermal_terms": "Ideal gases at 1 bar, of rigid rotors with unscaled harmonic vibrations, each in one conformer. The entropy of modes under about 100 cm⁻¹ is damped by Grimme's formula. All the methods share these terms.", "rates": "Transition-state theory from the free reactants over each saddle, with Eckart's tunnelling. That is in series with their meeting, as hard spheres 5 Å across, and with the products' parting, by detailed balance with such a meeting (or for a single product, with its falling apart at kT/h). They're forward rates, in the limit of high pressure, with any complex in a steady state. An error of 10 kJ/mol changes one eightfold at 300 °C. The shared entropies' error can be tenfold too, and isn't in the spread."}, "known_errors": ["Against measurements on small molecules, ωB97M-V missed three of our five marks. Its reaction enthalpies are off by 7 kJ/mol on average (8%) in 27 cases with no transition metal, which passed, and by 20 (24%) in 14 with one, which missed. Its 16 rates of abstraction are off threefold on average, which passed. Its 12 other rates are off twentyfold, and their changes between like cases by 106%, which missed. The worst are its only two of transition metals: Ti(NMe2)4 with NH3 is ten million times too slow, for no known reason, and Fe(CO)4 with H2, which changes spin, 20,000 times too fast. Its 20 activation energies are off by 7 kJ/mol (42%), which missed. In that order CCSD(T), which lacks that Ti case, is off by 6%, 16%, elevenfold, eightfold and 21%. Four more cases have no calculated rate. Nearly all the rates are of silanes and germanes, and none is of Mo, W, Ru, Rh or Ir, nor of an exchange between centres, a silylation, an addition to an oxo or a transfer of O.", "In 47 random cases with a rate, most of them small, a separate search from other random starts gave one over ten times higher in 1 (2%), by 300,000 times, and over ten times lower in 2.", "DFT refines only the potential's lowest saddle for a stage, unless that fails. "], "molecules": {"RhCp(CO)": {"spin": "singlet", "other_spins_over_it_kJ_mol": {"triplet": {"ωB97M-V": 2.1, "PW6B95-D3(BJ)": 2.7, "PBE0-D3(BJ)": -0.2, "r²SCAN-D4": -1.4}}, "charges_e": ["Rh +0.22"], "dipole_D": 2.07, "symmetry_number": 1}, "PH3": {"spin": "singlet", "reacting_bonds": ["P–H 1.42 Å, order 0.98"], "charges_e": ["P +0.02"], "dipole_D": 0.72, "symmetry_number": 3}, "RhH(PH2)Cp(CO)": {"spin": "singlet", "reacting_bonds": ["Rh–P 2.33 Å, order 0.96", "Rh–H 1.55 Å, order 0.84"], "charges_e": ["Rh +0.28"], "dipole_D": 2.95, "symmetry_number": 1}}, "the_parted_bond_in_the_product": "P–H 2.54 Å, order 0.06", "reaction_enthalpy_at_298_K_kJ_mol": {"ωB97M-V": -165.2, "PW6B95-D3(BJ)": -161.3, "PBE0-D3(BJ)": -177.8, "r²SCAN-D4": -192.7, "CCSD(T)": -179.4, "range": "31.4 kJ/mol, 18% of their mean size", "signs": "agree"}, "of_which_zero_point_kJ_mol": 12.1, "reaction_entropy_at_298_K_J_mol_K": -160.1, "ωB97M-V_reaction_free_energy_at_1_bar_kJ_mol": {"100 °C": -105.2, "200 °C": -89.0, "300 °C": -73.0, "400 °C": -57.1}, "paths": [{"whole_spin": "singlet", "tries": 80, "path": "The lowest found. A lower one may exist.", "stages": [{"no_barrier": "On the potential the free reactants can fall together into the product with no barrier. ωB97X-D3(BJ) single points at 24 places on that approach, from +5 to -189 kJ/mol over those molecules in their lowest spins, show none over 4 kJ/mol, though one between two of them wouldn't show, and that functional and basis tend to bind more than ωB97M-V does."}], "lowest_complexes_found": [{"what": "the reactants' complex", "enthalpy_over_the_free_reactants_at_298_K_kJ_mol": {"ωB97M-V": -187.8, "PW6B95-D3(BJ)": -188.2, "PBE0-D3(BJ)": -203.5, "r²SCAN-D4": -209.9, "range": "22.1 kJ/mol, 11% of their mean size", "signs": "agree"}, "entropy_at_298_K_J_mol_K": -147.9, "parting": ["P–H 1.41 Å, order 0.93"], "forming": ["Rh–P 2.20 Å, order 0.93", "Rh–H 3.15 Å, order 0.00"], "charge_on_the_first_reactants_atoms_e": -0.12}]}], "rates": {"no_saddle": "The methods enter only by the reaction's free energy, so their agreement says nothing of the rate's error.", "°C": [100, 200, 300, 400], "log10_rate_constant_cm3_per_molecule_and_s": {"hard spheres": [-9.4, -9.3, -9.3, -9.3]}, "ωB97M-V_log10_chance_per_collision": [0.0, 0.0, 0.0, 0.0], "ωB97M-V_limited_at_300_°C_by": "the reactants' meeting, so this is only a ceiling, and the need to line up can make the real rate far lower"}, "doubts": ["A single product has to lose its energy in collisions, so at a reactor's low pressure the rate can be far lower, or the product may fall apart in another way."], "run_times": ["search over shapes, conformers and spins, with the learned potential OrbMol-v2, 3 runs (4 to 17 atoms): 14 to 122 s each on 4 vCPUs (AMD EPYC, Intel Xeon).", "ωB97X-D3(BJ) relaxations and vibrations, and single points in four functionals, in PySCF, 2 runs (13 to 17 atoms): 1,894 to 3,169 s each on 8 vCPUs (AMD EPYC).", "ωB97X-D3(BJ) relaxations and vibrations, and single points in four functionals, in PySCF (4 atoms): 21 s on 4 vCPUs (AMD EPYC).", "search for a reaction's path, with the learned potential OrbMol-v2 (17 atoms): 358 s on 16 vCPUs (AMD EPYC).", "ωB97X-D3(BJ) single points along a path, in PySCF (17 atoms): 1,317 s on 8 vCPUs (AMD EPYC).", "ωB97X-D3(BJ) relaxation of a complex, its vibrations, and single points in four functionals, in PySCF (17 atoms): 914 s on 8 vCPUs (AMD EPYC).", "CCSD(T) in a triple-zeta basis, and MP2 in that and a quadruple-zeta one, in PySCF (13 atoms): 2,704 s on 16 vCPUs (Intel Xeon).", "CCSD(T) in a triple-zeta basis, and MP2 in that and a quadruple-zeta one, in PySCF (4 atoms): 7 s on 4 vCPUs (AMD EPYC).", "CCSD(T) in a triple-zeta basis, and MP2 in that and a quadruple-zeta one, in PySCF (17 atoms): 7,895 s on 32 vCPUs (AMD EPYC)."]}